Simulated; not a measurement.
{"reaction": "Mo(PhEt)2 + H → Mo(cyclo[C(CHCH3)CHCHCHCHCH])(PhEt) + H2", "what": "Abstraction in the gas: H takes H from C.", "abbreviations": {"PhEt": "ethylbenzene, C8H10"}, "about": "One reaction of two uncharged molecules in the gas. The first is a precursor for atomic layer or chemical vapour deposition, a fragment of one or the product of its earlier exchanges, and the other a co-reactant, etchant, by-product or radical that it may meet. Such reactions run where doses overlap, and are only analogues of those on a surface. The reaction was listed by rule, so the same pair may react faster in another way, and its molecules may never have been made. Each is taken as a monomer, though some, such as BH3 and many of Al's, dimerise. Formulas show which atoms are joined, and no multiple bonds.", "method": {"program": "PySCF 2.15.1, in Gaussian basis sets with density fitting. Elements beyond Kr have scalar-relativistic core potentials, and lighter ones no relativity.", "search": "The learned potential OrbMol-v2 searched each molecule's shapes, conformers and spins. It sought the path from random guesses with the bonds half made, and by drawing the free molecules together, and followed each saddle down on both sides. Isomers of one complex are taken to interconvert freely.", "structures": "The lowest few forms of each molecule and the lowest path's saddles were relaxed in ωB97X-D3(BJ), in def2-TZVP with def2-SVP on C and H. So were that path's intermediates, and the reactants' complex and the deepest one where the potential binds them by over 34 kJ/mol, in one whole spin. That functional also gave the harmonic vibrations (by finite differences), the dipoles, the Mayer bond orders and the Hirshfeld charges, whose free atoms are spherical, spin-restricted Hartree–Fock ones.", "energies": "Single points on those structures in def2-TZVPD, with no counterpoise correction. ωB97M-V is the main method, and each molecule has the spin that is lowest in it. Open shells are unrestricted, and so is a singlet saddle, pair's complex or molecule with a partly filled d shell, where ωB97X-D3(BJ) finds that lower. Those states were tested for stability only in that functional, from which the others start. The d⁰ molecules of Cr, Ru and Os were tested too, unless a doubt says otherwise, but are taken as open shells only where all four functionals prefer that by 8 kJ/mol or more, since exact exchange favours it. Other singlet molecules are restricted and untested. r²SCAN has no exact exchange, and usually puts barriers too low. Spin–orbit coupling is left out, but for the levels of free O, OH and halogen atoms, which are from separate first-order PBE0 runs in our DFT code.", "thermal_terms": "Ideal gases at 1 bar, of rigid rotors with unscaled harmonic vibrations, each in one conformer. The entropy of modes under about 100 cm⁻¹ is damped by Grimme's formula. All the methods share these terms.", "rates": "Transition-state theory from the free reactants over each saddle, with Eckart's tunnelling. That is in series with their meeting, as hard spheres 5 Å across, and with the products' parting, by detailed balance with such a meeting (or for a single product, with its falling apart at kT/h). They're forward rates, in the limit of high pressure, with any complex in a steady state. An error of 10 kJ/mol changes one eightfold at 300 °C. The shared entropies' error can be tenfold too, and isn't in the spread."}, "known_errors": ["Against measurements on small molecules, ωB97M-V missed three of our five marks. Its reaction enthalpies are off by 7 kJ/mol on average (8%) in 27 cases with no transition metal, which passed, and by 20 (24%) in 14 with one, which missed. Its 16 rates of abstraction are off threefold on average, which passed. Its 12 other rates are off twentyfold, and their changes between like cases by 106%, which missed. The worst are its only two of transition metals: Ti(NMe2)4 with NH3 is ten million times too slow, for no known reason, and Fe(CO)4 with H2, which changes spin, 20,000 times too fast. Its 20 activation energies are off by 7 kJ/mol (42%), which missed. In that order CCSD(T), which lacks that Ti case, is off by 6%, 16%, elevenfold, eightfold and 21%. Four more cases have no calculated rate. Nearly all the rates are of silanes and germanes, and none is of Mo, W, Ru, Rh or Ir, nor of an exchange between centres, a silylation, an addition to an oxo or a transfer of O.", "In 47 random cases with a rate, most of them small, a separate search from other random starts gave one over ten times higher in 1 (2%), by 300,000 times, and over ten times lower in 2.", "DFT refines only the potential's lowest saddle for a stage, unless that fails. "], "molecules": {"Mo(PhEt)2": {"spin": "singlet", "reacting_bonds": ["C–H 1.10 Å, order 0.94"], "charges_e": ["Mo +0.24", "C -0.07"], "dipole_D": 0.42, "symmetry_number": 2}, "H": {"spin": "doublet", "dipole_D": 0.0, "symmetry_number": 1}, "Mo(cyclo[C(CHCH3)CHCHCHCHCH])(PhEt)": {"spin": "doublet", "charges_e": ["Mo +0.27"], "dipole_D": 0.64, "symmetry_number": 1}, "H2": {"spin": "singlet", "reacting_bonds": ["H–H 0.76 Å, order 1.00"], "dipole_D": 0.0, "symmetry_number": 2}}, "reaction_enthalpy_at_298_K_kJ_mol": {"ωB97M-V": -62.3, "PW6B95-D3(BJ)": -73.7, "PBE0-D3(BJ)": -62.9, "r²SCAN-D4": -85.5, "range": "23.2 kJ/mol, 33% of their mean size", "signs": "agree"}, "of_which_zero_point_kJ_mol": -10.1, "reaction_entropy_at_298_K_J_mol_K": 33.8, "ωB97M-V_reaction_free_energy_at_1_bar_kJ_mol": {"100 °C": -75.1, "200 °C": -78.9, "300 °C": -82.8, "400 °C": -86.8}, "paths": [{"whole_spin": "doublet", "tries": 224, "path": "The lowest found. A lower one may exist.", "stages": [{"saddle_between": "the reactants' complex and the products' complex, by descents on the potential, whose saddle is like this one", "imaginary_mode_cm-1": "1314i", "enthalpy_over_the_free_reactants_at_298_K_kJ_mol": {"ωB97M-V": 23.2, "PW6B95-D3(BJ)": 11.9, "PBE0-D3(BJ)": 8.8, "r²SCAN-D4": -8.8, "range": "32.0 kJ/mol, 243% of their mean size", "signs": "differ"}, "of_which_zero_point_kJ_mol": -6.3, "entropy_at_298_K_J_mol_K": -88.2, "parting": ["C–H 1.32 Å, order 0.50"], "forming": ["H–H 0.97 Å, order 0.47"], "charge_on_the_first_reactants_atoms_e": 0.04, "spin_on_them": 0.59, "structure_Å": "Mo 0.00 0.00 0.00; C -4.12 -0.47 2.28; H -4.39 -0.79 3.30; H -4.82 -0.96 1.57; H -4.28 0.61 2.21; C -2.69 -0.84 1.96; H -1.98 -0.25 2.90; H -2.45 -1.90 2.12; C -2.14 -0.34 0.66; C -1.94 1.06 0.45; H -2.14 1.76 1.27; C -1.45 1.54 -0.79; H -1.29 2.61 -0.94; C -1.15 0.63 -1.84; H -0.76 1.00 -2.79; C -1.34 -0.77 -1.64; H -1.10 -1.47 -2.44; C -1.83 -1.25 -0.40; H -1.96 -2.32 -0.24; C 1.96 -2.54 3.51; H 2.47 -1.70 4.01; H 2.70 -3.05 2.88; H 1.63 -3.25 4.29; C 0.77 -2.04 2.68; H 0.04 -1.55 3.34; H 0.26 -2.89 2.21; C 1.20 -1.07 1.61; C 1.24 0.33 1.86; H 0.90 0.71 2.83; C 1.68 1.24 0.86; H 1.69 2.32 1.07; C 2.10 0.76 -0.40; H 2.43 1.45 -1.18; C 2.07 -0.64 -0.67; H 2.37 -1.01 -1.65; C 1.62 -1.54 0.33; H 1.58 -2.61 0.12; H -1.55 0.24 3.63"}]}], "rates": {"°C": [100, 200, 300, 400], "log10_rate_constant_cm3_per_molecule_and_s": {"ωB97M-V": [-13.7, -13.0, -12.5, -12.1], "PW6B95-D3(BJ)": [-12.2, -11.8, -11.5, -11.3], "PBE0-D3(BJ)": [-11.8, -11.5, -11.2, -11.0], "r²SCAN-D4": [-9.8, -9.8, -9.9, -9.8], "range": [3.9, 3.2, 2.6, 2.3]}, "ωB97M-V_log10_chance_per_collision": [-5.1, -4.4, -4.0, -3.6], "ωB97M-V_limited_at_300_°C_by": "a saddle", "ωB97M-V_tunnelling_factor_at_the_highest_saddle": [3.1, 2.0, 1.6, 1.4]}, "run_times": ["search over shapes, conformers and spins, with the learned potential OrbMol-v2, 2 runs (36 to 37 atoms): 373 to 418 s each on 16 vCPUs (AMD EPYC).", "ωB97X-D3(BJ) relaxations and vibrations, and single points in four functionals, in PySCF, 2 runs (36 to 37 atoms): 12,608 to 18,079 s each on 16 vCPUs (AMD EPYC).", "ωB97X-D3(BJ) relaxations and vibrations, and single points in four functionals, in PySCF, 2 runs (1 to 2 atoms): 3 to 8 s each on 4 vCPUs (AMD EPYC).", "search over shapes, conformers and spins, with the learned potential OrbMol-v2 (2 atoms): 12 s on 4 vCPUs (Intel Xeon).", "search for a reaction's path, with the learned potential OrbMol-v2, 2 runs (38 atoms): 1,027 to 1,794 s each on 16 vCPUs (AMD EPYC, Intel Xeon).", "ωB97X-D3(BJ) saddle search and vibrations, and single points in four functionals, in PySCF (38 atoms): 14,920 s on 16 vCPUs (Intel Xeon).", "ωB97X-D3(BJ) relaxation of a complex, its vibrations, and single points in four functionals, in PySCF (38 atoms): 21,364 s on 16 vCPUs (AMD EPYC)."]}